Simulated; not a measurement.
{"formula": "Gd4Ru6O19", "space_group": "I23", "property": "magnetic ground state among collinear orders", "method": {"name": "r²SCAN", "program": "dft", "known_error": "On compounds whose moments are Gd's in our tests, it told rightly whether a magnet has a net moment or is an antiferromagnet in 74 of 88, and gave a net moment to 14 of the 68 antiferromagnets. Its competing phases and elements may have used one too. Put on one zero, their energies agreed within 0.13 meV per atom in nine of ten, but about one magnetic run in fifty ended in another state."}, "notes": ["The moments are spins alone, and a site's is that within a sphere whose radius is about 0.4 of its atom's shortest bond. That holds only a third to three quarters of a 4d or 5d ion's spin.", "A label such as O2 counts that element's sites, in the structure's order.", "Without a U, r²SCAN can turn an insulating oxide or halide with moments into a metal.", "r²SCAN can give a metal moments that are too large, or that the real one lacks, and can choose the wrong order."], "caution": "Some of these results are doubtful; see the notes after them.", "structure": {"cell": {"a": 8.782}, "sites": [["Gd", "8c", 0.1578, 0.1578, 0.1578], ["Ru", "12e", 0.3627, 0.5, 0], ["O", "2a", 0, 0, 0], ["O", "12d", 0.3202, 0, 0], ["O", "24f", -0.0398, 0.3367, 0.2823]], "relaxed_in": "r²SCAN", "starting_structure": "a guess, made by putting other elements into another crystal's structure, and relaxing or resizing it with learned potentials"}, "values": {"magnetic_order": "ferromagnetic", "kind_of_order_is_decided_in_this_method": false, "net_moment_μB_per_formula_unit": 36.0, "magnetisation_T": 1.24, "site_moments_μB": {"Gd": 6.91, "Ru": 0.78, "O2": 0.06, "O3": 0.09}, "spin_polarisation_at_fermi_level_percent": -100, "whole_band_gap_of_the_insulating_spin_eV": 0.87, "list_of_orders_from_another_structure_or_filling": [{"order": "parallel spins", "energy_meV_per_magnetic_atom": 0}, {"order": "spins opposed in 1/3 of the Ru–Ru pairs at 2.43 Å, 1/3 at 3.41 Å, none of the Gd–Gd pairs at 3.91 Å and 1/6 of the Gd–Ru pairs at 3.32 Å", "energy_meV_per_magnetic_atom": 6.5}, {"order": "Gd opposed to Ru (spins opposed in none of the Ru–Ru pairs at 2.43 Å, none at 3.41 Å, none of the Gd–Gd pairs at 3.91 Å and all of the Gd–Ru pairs at 3.32 Å)", "energy_meV_per_magnetic_atom": 6.9}, {"order": "spins opposed in all of the Ru–Ru pairs at 2.43 Å, half at 3.41 Å, half of the Gd–Gd pairs at 3.91 Å and 3/4 of the Gd–Ru pairs at 3.32 Å", "energy_meV_per_magnetic_atom": 16.4}]}, "ground_state": {"method": "r²SCAN", "program": "dft", "energy_above_hull_meV_per_atom": 80}, "notes_on_the_results": {"notes": ["By their coarse meshes of k-points, the list's energies can be several meV off.", "The runs in the list of orders had another structure, spin state or filling of the orbitals than the ground state, so their energies don't measure the coupling of its spins.", "The polarisation is averaged over about 0.1 eV, and is negative since it favours the minority spin.", "The crystal's relaxation moved far from the starting structure.", "The magnetic order is undecided, since the lowest states are too close to rank with confidence. One of them has a net moment of 22.0 μB per formula unit, and the values are for another.", "This is the lowest state found from 54 collinear starts. The list's distances and energies, per Gd or Ru atom, are from rougher runs with fewer k-points, on one structure close to the final one. With the two compared states relaxed and with the full k-points, the best other state (spins opposed in none of the Ru–Ru pairs at 2.43 Å, none at 3.41 Å, half of Gd–Gd at 3.91 Å and 1/4 of Gd–Ru at 3.32 Å) lies 1.7 meV per Gd or Ru atom higher. The list leaves out further states, from +18.3 up.", "Parallel spins gain 24 meV per Gd or Ru atom in another structure, to which an opposed order led, and the comparison allows for that.", "It is a half-metal, with its gap in the majority spin.", "The ground state leaves out spin–orbit coupling, which is strong on Ru, and can change or remove the moments, and with them the order and any gap."]}}